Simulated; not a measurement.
{"series": "Adsorption of the hydrides of C, N, O and F on hydroxylated monoclinic HfO₂(-111), with 2.3 terminal OH and 2.3 bridging OH per nm²", "what_changes": "the element", "about": "These values are gathered from the members' own records, and the series may have further members that aren't given here. A pair of members is compared in the methods that have both. The methods disagree on it if two put it in opposite orders, each by more than any stated margin, and it's otherwise too close to tell if one is within that margin. Signs are counted likewise. A percentage is null where the mean size is within the margin. Agreement between methods doesn't show that they're right.", "quantities": [{"quantity": "adsorption energy, in eV", "methods_and_checks": ["Plane-wave PAW DFT, with one adsorbate in a periodic slab's cell. A learned potential proposed the poses, r²SCAN+rVV10 relaxed the best, and the other functionals took its lowest structure, which they relaxed again on metals and left as it was elsewhere, so another form may be lower in them. Each value is for the lowest structure found in which the adsorbate stays whole, counted from the clean slab and the free adsorbate, and is negative for binding. A member that reacted in every start, or in effect in its lowest structure, is missing. Reactions weren't searched for and no barrier was calculated, so a member with no remark on a lower product may be only metastable too. Members can also differ in their cell, as each one's coverage shows, and unlike surfaces in their slab's thickness and in how fully they're ended."], "members": [{"member": "CH4", "note": "0.8 per nm²; C partly bonded to the surface's Hf at 3.14 Å; its class is unchecked against measurements", "r²SCAN+rVV10": -0.3, "rev-vdW-DF2": -0.21, "RPBE-D3": -0.25, "HSE06-D3": -0.31, "ωB97M-V": -0.31}, {"member": "NH3", "note": "0.8 per nm²; N bonded to the surface's Hf at 2.35 Å, hydrogen-bonded; its class is unchecked against measurements", "r²SCAN+rVV10": -1.47, "rev-vdW-DF2": -1.32, "RPBE-D3": -1.26, "HSE06-D3": -1.44, "ωB97M-V": -1.49}, {"member": "H2O", "note": "0.8 per nm²; O bonded to the surface's Hf at 2.29 Å, hydrogen-bonded; its class is unchecked against measurements", "r²SCAN+rVV10": -1.4, "rev-vdW-DF2": -1.23, "RPBE-D3": -1.11, "HSE06-D3": -1.31, "ωB97M-V": -1.38}, {"member": "HF", "note": "0.8 per nm²; F bonded to the surface's Hf at 2.30 Å, hydrogen-bonded; the search also met a lower product of a reaction, at -1.87 eV in r²SCAN+rVV10; its class is unchecked against measurements", "r²SCAN+rVV10": -0.77, "rev-vdW-DF2": -0.61, "RPBE-D3": -0.44, "HSE06-D3": -0.64, "ωB97M-V": -0.69}], "agreement": {"margin": 0.05, "all methods": {"on_each_member's_sign": {"agree": 4, "disagree": 0}, "on_each_pair's_order": {"agree": 6, "disagree": 0}}, "rev-vdW-DF2 against r²SCAN+rVV10": {"on_each_member's_sign": {"agree": 4, "disagree": 0}, "on_each_pair's_order": {"agree": 6, "disagree": 0}, "mean_difference": 0.142, "mean_absolute_difference_as_percent_of_the_mean_size": 14.5, "mean_absolute_difference_in_changes_between_members_as_percent_of_their_mean_size": 6.0}, "RPBE-D3 against r²SCAN+rVV10": {"on_each_member's_sign": {"agree": 4, "disagree": 0}, "on_each_pair's_order": {"agree": 6, "disagree": 0}, "mean_difference": 0.22, "mean_absolute_difference_as_percent_of_the_mean_size": 22.3, "mean_absolute_difference_in_changes_between_members_as_percent_of_their_mean_size": 22.2}, "HSE06-D3 against r²SCAN+rVV10": {"on_each_member's_sign": {"agree": 4, "disagree": 0}, "on_each_pair's_order": {"agree": 6, "disagree": 0}, "mean_difference": 0.06, "mean_absolute_difference_as_percent_of_the_mean_size": 6.6, "mean_absolute_difference_in_changes_between_members_as_percent_of_their_mean_size": 11.6}, "ωB97M-V against r²SCAN+rVV10": {"on_each_member's_sign": {"agree": 4, "disagree": 0}, "on_each_pair's_order": {"agree": 6, "disagree": 0}, "mean_difference": 0.0175, "mean_absolute_difference_as_percent_of_the_mean_size": 3.3, "mean_absolute_difference_in_changes_between_members_as_percent_of_their_mean_size": 8.0}}}]}